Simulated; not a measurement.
{"series": "Adsorption of NHx on bare anatase TiO₂(001)", "what_changes": "the number of H", "about": "These values are gathered from the members' own records, and the series may have further members that aren't given here. A pair of members is compared in the methods that have both. The methods disagree on it if two put it in opposite orders, each by more than any stated margin, and it's otherwise too close to tell if one is within that margin. Signs are counted likewise. A percentage is null where the mean size is within the margin. Agreement between methods doesn't show that they're right.", "quantities": [{"quantity": "adsorption energy, in eV", "methods_and_checks": ["Plane-wave PAW DFT, with one adsorbate in a periodic slab's cell. A learned potential proposed the poses, r²SCAN+rVV10 relaxed the best, and the other functionals took its lowest structure, which they relaxed again on metals and left as it was elsewhere, so another form may be lower in them. Each value is for the lowest structure found in which the adsorbate stays whole, counted from the clean slab and the free adsorbate, and is negative for binding. A member that reacted in every start, or in effect in its lowest structure, is missing. Reactions weren't searched for and no barrier was calculated, so a member with no remark on a lower product may be only metastable too. Members can also differ in their cell, as each one's coverage shows, and unlike surfaces in their slab's thickness and in how fully they're ended."], "members": [{"member": "N", "note": "0.8 per nm²; N bonded to the surface's Ti at 1.87 Å, with 1 Ti–O bond of the slab opened; counted from a metastable form of the clean slab; its class is unchecked against measurements", "r²SCAN+rVV10": -2.86, "rev-vdW-DF2": -3.21, "RPBE-D3": -2.95, "HSE06-D3": -2.92, "ωB97M-V": -2.52}, {"member": "NH2", "note": "0.8 per nm²; N bonded to the surface's Ti at 2.08 Å, with 1 Ti–O bond of the slab opened; counted from a metastable form of the clean slab; its class is unchecked against measurements", "r²SCAN+rVV10": -1.65, "rev-vdW-DF2": -1.67, "RPBE-D3": -1.56, "HSE06-D3": -1.69, "ωB97M-V": -1.51}, {"member": "NH3", "note": "0.8 per nm²; N bonded to the surface's Ti at 2.12 Å, hydrogen-bonded, with 1 Ti–O bond of the slab opened; counted from a metastable form of the clean slab", "r²SCAN+rVV10": -1.75, "rev-vdW-DF2": -1.61, "RPBE-D3": -1.59, "HSE06-D3": -1.92, "ωB97M-V": -1.75}], "agreement": {"margin": 0.05, "all methods": {"on_each_member's_sign": {"agree": 3, "disagree": 0}, "on_each_pair's_order": {"agree": 2, "disagree": 1}}, "rev-vdW-DF2 against r²SCAN+rVV10": {"on_each_member's_sign": {"agree": 3, "disagree": 0}, "on_each_pair's_order": {"agree": 2, "disagree": 1}, "mean_difference": -0.0767, "mean_absolute_difference_as_percent_of_the_mean_size": 8.1, "mean_absolute_difference_in_changes_between_members_as_percent_of_their_mean_size": 40.5}, "RPBE-D3 against r²SCAN+rVV10": {"on_each_member's_sign": {"agree": 3, "disagree": 0}, "on_each_pair's_order": {"agree": 2, "disagree": 0, "too_close_to_tell": 1}, "mean_difference": 0.0533, "mean_absolute_difference_as_percent_of_the_mean_size": 5.4, "mean_absolute_difference_in_changes_between_members_as_percent_of_their_mean_size": 20.7}, "HSE06-D3 against r²SCAN+rVV10": {"on_each_member's_sign": {"agree": 3, "disagree": 0}, "on_each_pair's_order": {"agree": 3, "disagree": 0}, "mean_difference": -0.09, "mean_absolute_difference_as_percent_of_the_mean_size": 4.3, "mean_absolute_difference_in_changes_between_members_as_percent_of_their_mean_size": 10.7}, "ωB97M-V against r²SCAN+rVV10": {"on_each_member's_sign": {"agree": 3, "disagree": 0}, "on_each_pair's_order": {"agree": 3, "disagree": 0}, "mean_difference": 0.16, "mean_absolute_difference_as_percent_of_the_mean_size": 7.7, "mean_absolute_difference_in_changes_between_members_as_percent_of_their_mean_size": 28.1}}}]}